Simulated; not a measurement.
{"property": "segregation of a dopant, solute or vacancy to a planar fault", "host": "Ag", "host_structure": "fcc", "fault": "top of the slip by 1/6[1 1 -2] on (1 1 1)", "guest": "Pb on a site of Ag", "series": ["Guests on sites of Ag at the top of the slip by 1/6[1 1 -2] on (1 1 1) in fcc Ag"], "definition": "A segregation energy is that of the cell with the guest at a site, less that with it at the reference, 10.7 Å from the fault's middle. A negative one means that the fault binds the guest. The crystal has slipped by 0.52 of the vector, where its energy is highest, so a negative one lowers the barrier to slip.", "method": "r²SCAN, with plane waves and PAW, in a fixed periodic cell of 108 sites, in which the faults lie 21 Å apart and the guest 10.1 Å from its images. The learned potential PET-MAD, which knows no charge, relaxed 15 starts, with the guest or its neighbours pushed off each site. r²SCAN relaxed every atom, from each ideal site, keeping each start's symmetry, with each atomic plane's centre held sideways. The plane waves faded out smoothly about a cutoff of 420 eV, with Gaussian smearing of 0.2 eV, and energies are taken to zero width. It was relaxed on 4×4×1 k-points, and its energy is on 6×6×2. The DFT code's search for lower electronic states ran on each final structure, on the coarser mesh, and included magnetic ones. PBEsol and RPBE repeated the main sites as single points on r²SCAN's structures, at 330 and 330 eV. The structures were scaled by 0.988 for PBEsol and 1.026 for RPBE, which brings the pure host to that functional's own volume. There is no spin–orbit coupling, and no vibration or temperature. Neighbours are listed out to 3.54 Å, or to 1.22 times the nearest one's distance if that is more.", "known_errors": "These segregation energies haven't been checked against measurements. Wider or longer cells, or denser k-meshes, moved the energies of ten substitutional solutes in nonmagnetic elemental metals by 0.005 eV (5%) on average, and at most by 0.02. Larger cells weren't tried in compounds. A search with three times the starts and no symmetry changed one of 13 cases drawn at random, none of them an interstitial, by over 0.01 eV. That was Ni in TiN, by 0.06, which can leave its site in several directions. A metal's expansion is an estimate, corrected by the finer mesh's stress and a guessed stiffness, and can differ by 0.05 Å from its relaxed structure's.", "segregation_energy_on_the_site_nearest_the_fault's_middle_eV": {"r2SCAN": -0.076, "PBEsol": -0.098, "RPBE": -0.065}, "agreement": "The methods agree on the sign. They span 0.033, or 41% of their mean size.", "sites": [{"height_ang": -1.22, "segregation_energy_eV": {"r2SCAN": -0.076, "PBEsol": -0.098, "RPBE": -0.065}, "r2SCAN": {"without_the_guest": {"neighbours_ang": "2 Ag at 2.839, 9 Ag at 2.904, 1 Ag at 3.479, 1 Ag at 3.527", "bader_charge_e": 0.0}, "neighbours_ang": "2 Ag at 2.919, 2 Ag at 2.950, 4 Ag at 2.981, 3 Ag at 3.004, 1 Ag at 3.480, 1 Ag at 3.533", "move_off_the_site_ang": 0.03, "bader_charge_e": 0.23, "segregation_on_the_coarser_mesh_eV": -0.091}}, {"height_ang": -3.59, "segregation_energy_eV": {"r2SCAN": -0.002, "PBEsol": -0.012, "RPBE": 0.0}, "r2SCAN": {"without_the_guest": {"neighbours_ang": "12 Ag at 2.903", "bader_charge_e": 0.0}, "neighbours_ang": "6 Ag at 2.967, 5 Ag at 2.989, 1 Ag at 2.992", "move_off_the_site_ang": 0.01, "bader_charge_e": 0.23, "segregation_on_the_coarser_mesh_eV": 0.0}}, {"height_ang": -5.96, "segregation_energy_eV": {"r2SCAN": 0.004}, "r2SCAN": {"without_the_guest": {"neighbours_ang": "12 Ag at 2.903", "bader_charge_e": 0.0}, "neighbours_ang": "6 Ag at 2.966, 6 Ag at 2.987", "move_off_the_site_ang": 0.0, "bader_charge_e": 0.23, "segregation_on_the_coarser_mesh_eV": 0.012}}, {"height_ang": -8.33, "segregation_energy_eV": {"r2SCAN": 0.002}, "r2SCAN": {"without_the_guest": {"neighbours_ang": "12 Ag at 2.903", "bader_charge_e": 0.0}, "neighbours_ang": "6 Ag at 2.967, 6 Ag at 2.987", "move_off_the_site_ang": 0.0, "bader_charge_e": 0.23, "segregation_on_the_coarser_mesh_eV": 0.005}}, {"height_ang": -10.7, "role": "the reference", "stands_at_eV": 0.0, "r2SCAN": {"without_the_guest": {"neighbours_ang": "12 Ag at 2.903", "bader_charge_e": 0.0}, "neighbours_ang": "6 Ag at 2.967, 6 Ag at 2.987", "move_off_the_site_ang": 0.0, "bader_charge_e": 0.23}}], "change_in_the_fault's_energy_for_each_percent_of_those_sites_mJ_per_m2": {"about": "It's an estimate for dilute guests spread at random, with no segregation. One part sums the energies on the 6 atomic planes of Ag nearest the fault, and is uncertain by about 0.7, from the reference alone. The other is from the fault's own stress, as each per cent changes the lattice by +0.198%, taken as alike along all axes.", "r2SCAN": -1.8, "its_parts": {"from_the_sites": -3.2, "from_the_lattice": 1.4}}, "relaxation_volume_at_the_reference_from_the_cell's_pressure_r2SCAN_ang3": 10.3, "clean_fault_r2SCAN": {"energy_mJ_per_m2": 103, "expansion_along_the_normal_ang": 0.07, "volume_for_each_site_ang3": 17.36}, "perfect_crystal_r2SCAN": {"space_group": "Fm-3m (225)", "unstrained_cell_to_which_the_indices_refer": {"a_ang": 4.105, "b_ang": 4.105, "c_ang": 4.105, "alpha": 90.0, "beta": 90.0, "gamma": 90.0}, "bulk_modulus_at_fixed_shape_and_sites_GPa": 103}, "structures_r2SCAN": {"about": "The atoms are those nearest the guest, in Å from it, with z along the fault's normal.", "cell_ang": [[8.708, -5.028, 0.0], [0.0, 10.055, 0.0], [0.755, 0.436, 21.407]], "at_a_height_of_-1.22_ang": ["Pb 0.000 0.000 0.000", "Ag 0.775 -1.273 2.510", "Ag -0.715 1.308 2.510", "Ag 1.482 -2.551 -0.020", "Ag -1.468 2.559 -0.020", "Ag -1.504 -2.573 -0.039", "Ag -2.981 -0.016 -0.039", "Ag 1.498 2.578 -0.041", "Ag 2.982 0.008 -0.041", "Ag -1.480 -0.855 -2.469", "Ag 1.485 -0.853 -2.470", "Ag 0.004 1.712 -2.470", "Ag -2.156 -1.245 2.431", "Ag 2.220 1.282 2.431", "Ag 0.002 -3.343 -2.413", "Ag -2.894 1.673 -2.413", "Ag 2.899 1.674 -2.424", "Ag -0.692 -3.755 2.418", "Ag -3.598 1.278 2.418", "Ag 3.658 -1.240 2.419", "Ag 0.756 3.788 2.419", "Ag -0.701 -0.405 4.817", "Ag 2.213 -3.765 2.429", "Ag -2.154 3.799 2.429", "Ag 0.004 -5.021 -0.032", "Ag -4.346 2.514 -0.032", "Ag 4.350 2.512 -0.044", "Ag 2.914 -3.353 -2.415", "Ag -1.447 4.200 -2.415", "Ag -4.367 -0.844 -2.426"], "at_the_reference": ["Pb 0.000 0.000 0.000", "Ag 1.483 -2.569 0.000", "Ag -1.483 2.569 0.000", "Ag 1.483 2.569 0.001", "Ag 2.967 0.000 0.001", "Ag -1.483 -2.569 -0.001", "Ag -2.967 0.000 -0.001", "Ag 1.485 0.857 2.445", "Ag -1.485 -0.857 -2.445", "Ag 0.000 -1.716 2.445", "Ag 1.486 -0.858 -2.445", "Ag -1.486 0.858 2.445", "Ag 0.000 1.716 -2.445", "Ag 2.899 1.674 -2.385", "Ag -2.899 -1.674 2.385", "Ag 0.000 -3.348 -2.384", "Ag 2.899 -1.674 2.384", "Ag -2.899 1.674 -2.384", "Ag 0.000 3.348 2.384", "Ag 4.354 2.514 0.000", "Ag 0.000 5.028 0.000", "Ag -4.354 2.514 0.000", "Ag 2.914 3.358 2.385", "Ag -4.365 -0.845 -2.385", "Ag 4.365 0.845 2.385", "Ag -2.914 -3.358 -2.385", "Ag 1.452 -4.202 2.385", "Ag 2.913 -3.358 -2.385", "Ag -2.913 3.358 2.385", "Ag -1.452 4.202 -2.385"]}, "run_times": ["r²SCAN relaxation of the perfect crystal, in the DFT code (1 atoms): 11 s on 8 vCPUs (AMD EPYC).", "r²SCAN single points of the perfect crystal, in the DFT code (9 atoms): 43 s on 8 vCPUs (AMD EPYC).", "r²SCAN relaxations and single points along a slip, in the DFT code, 2 runs (9 atoms): 97 to 761 s each on 16 vCPUs (AMD EPYC).", "a search of a guest's sites and forms on the learned potential PET-MAD (108 atoms): 32 s on 16 vCPUs (Intel Xeon).", "r²SCAN runs of the wide cell without a guest, in the DFT code, 2 runs (108 atoms): 158 to 490 s each on 16 vCPUs (AMD EPYC, Intel Xeon).", "r²SCAN relaxation and single point of a guest at one site, in the DFT code, 5 runs (108 atoms): 1,259 to 2,140 s each on 16 vCPUs (AMD EPYC 9755, Intel Xeon 6975P-C).", "PBEsol search for the perfect crystal's volume, in the DFT code (1 atoms): 5 s on 8 vCPUs (AMD EPYC).", "PBEsol single points on r²SCAN's structures, in the DFT code, 3 runs (108 atoms): 322 to 1,173 s each on 16 vCPUs (AMD EPYC, Intel Xeon, Intel Xeon 6975P-C).", "RPBE search for the perfect crystal's volume, in the DFT code (1 atoms): 6 s on 8 vCPUs (AMD EPYC).", "RPBE single points on r²SCAN's structures, in the DFT code, 3 runs (108 atoms): 211 to 921 s each on 16 vCPUs (AMD EPYC, AMD EPYC 9755)."]}